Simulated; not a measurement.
{"formula": "Sr3P2S8", "space_group": "P-3m1", "property": "band gap", "method": {"name": "HSE06, without phonons or spin–orbit coupling, but for the values that name the coupling", "program": "dft", "known_error": "In our tests on 150 semiconductors to which it gave 1 to 4 eV, HSE06 missed the measured gap by 0.3 eV on average, and was up to about 1 eV too narrow in ionic ones."}, "caution": "The crystal's structure or ground state is in some doubt; see the notes after the results.", "structure": {"cell": {"a": 6.561, "c": 8.338}, "sites": [["Sr", "1a", 0, 0, 0], ["Sr", "2d", "1/3", "2/3", 0.3768], ["P", "2d", "1/3", "2/3", 0.789], ["S", "2d", "1/3", "2/3", 0.029], ["S", "6i", 0.1681, 0.8319, 0.6932]], "relaxed_in": "r²SCAN", "starting_structure": "a guess, made by putting other elements into another crystal's structure, and relaxing or resizing it with learned potentials"}, "values": {"band_gap_eV": 2.67, "gap_type": "indirect, but nearly direct", "valence_top_at": "Γ", "conduction_bottom_at": "A", "least_direct_gap_eV": 2.68, "least_direct_gap_at": "A", "band_gap_with_spin_orbit_eV": 2.67}, "ground_state": {"method": "r²SCAN", "program": "dft", "energy_above_hull_meV_per_atom": 61, "band_gap_eV": 2.02, "magnetic_order": "none"}, "notes_on_the_results": {"notes": ["Spin–orbit coupling doesn't change the gap in r²SCAN on this structure, and so is taken not to change HSE06's.", "The remaining notes are on the crystal's structure and ground state.", "The crystal lies 61 meV per atom above another structure of this formula, one built by analogy with a form of Eu₃As₂S₈, in space group R-3c."]}, "run_times": {"this_property": ["HSE06 single point with band energies (13 atoms, 36 k-points, bands at 3 k-points): 26 s on 16 vCPUs (AMD EPYC).", "r²SCAN+SOC single point with band energies (13 atoms, 36 k-points, with a search for the band edges over many further k-points): 9 s on 16 vCPUs (AMD EPYC).", "Together these used 9.3 vCPU-minutes.", "Of these, the runs added for a study of the band edges with spin–orbit coupling (methods run: r²SCAN+SOC) used 2.4 vCPU-minutes.", "A calculation may also rest on runs that weren't added for it."]}}